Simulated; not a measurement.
{"material": "P4/nmm ThOTe(001) on P4/nmm ThOS(001)", "family": "junctions of semiconductors and insulators", "design": {"substrate": "ThOS", "film": "ThOTe", "fit": 1}, "method": "One abrupt interface between two stoichiometric slabs in vacuum, at 0 K, with the film strained to the substrate. Indices are on the axes of each space group's standard setting. Each crystal was relaxed beforehand in r²SCAN+rVV10 in VASP. The learned potential PET-MAD ranked its faces and endings, and with D3 chose the arrangement, and but for magnetic metals and some other magnets set the film's thinning and inner displacements and each slab's far face, which DFT holds as they are. r²SCAN+rVV10 in our DFT code (PAW, 480 eV, dipole correction) relaxed up to 6 Å on each side of the interface, and the same atoms of each slab alone, for up to three pairs of endings. The values are those of the pair with the highest work of separation less the cost of its two cuts, which is the potential's less what the bare slabs gain in DFT. Band edges are those of the unstrained bulk crystals in HSE06, plus any spin–orbit shift from r²SCAN in VASP, lined up by the atoms' potentials in each slab's middle, and followed to the interface along any field there.", "check_against_measurements": {"summary": "The valence offsets were compared with published measurements on 103 pairs, whatever face was measured, and the conduction offsets on 40, many of them derived from measured gaps. They were 0.91 and 0.93 eV off (root mean square). Half of the valence offsets were within 0.38 eV, but 19 missed by over 1 eV, and the worst by 3.9 eV. Sorted afterwards, those with a face that is said to be made neutral by a partly filled plane, or with a warning of a field, did no better than predicting no change, and those with a gap of over 6 eV were about 1.2 eV off. The work and the dipole are unchecked. About a fifth of the library was added after this comparison: most of its magnets, ordered alloys and semimetals, every crystal of over 24 atoms, and those with Pr, Nd or a noble gas.", "properties": {"valence offset": {"bar": "missed, with a mean error in a change of 0.92 eV, against a bar of 0.35 and 1.76 for predicting no change", "least_change_taken_as_resolved": "0.95 eV"}, "conduction offset": {"bar": "missed, with a mean error in a change of 0.70 eV, against a bar of 0.35 and 1.42 for predicting no change", "least_change_taken_as_resolved": "0.95 eV"}}}, "warnings": ["Nothing tests how far the two crystals would react in time, or whether this interface could be grown. Other faces, endings or oxygen contents can give very different values."], "substrate": {"formula": "ThOS", "space_group": "P4/nmm", "lattice_lengths_A": [3.967, 3.967, 6.753], "face": "(001)", "cells_in_the_ending": 1, "outer_planes_before_relaxing": "S, Th at 1.1 Å, O₂ at 2.4 Å", "on_the_relaxed_bare_face": "each element's outermost atom lies at a depth of 0.0 Å for S, 1.2 Å for Th and 2.5 Å for O", "hse06_gap_eV": 1.85, "r2scan_rvv10_gap_without_spin_orbit_coupling_eV": 1.46, "spin_orbit_coupling_included": true, "bare_ionisation_energy_eV": 6.82, "bare_electron_affinity_eV": 4.98}, "film": {"formula": "ThOTe", "space_group": "P4/nmm", "lattice_lengths_A": [4.131, 4.131, 7.666], "face": "(001)", "cells_in_the_ending": 1, "outer_planes_before_relaxing": "Te, Th at 1.5 Å, O₂ at 2.8 Å", "on_the_relaxed_bare_face": "each element's outermost atom lies at a depth of 0.0 Å for Te, 1.7 Å for Th and 3.0 Å for O", "note": "The lattice lengths are the unstrained crystal's, and the bare levels the strained film's.", "hse06_gap_eV": 0.54, "r2scan_rvv10_gap_without_spin_orbit_coupling_eV": 0.61, "spin_orbit_coupling_included": true, "bare_ionisation_energy_eV": 5.28, "bare_electron_affinity_eV": 4.74}, "fit": "1 cell of ThOTe(001) on 1 of ThOS(001), with [010] along [100], in 15.7 Å² and 42 atoms; the film is strained by −4.0% and −4.0% in the plane and +8.4% along its normal", "values": {"valence_offset_eV": 1.21, "conduction_offset_eV": -0.1, "work_of_separation_J_per_m2": 0.67, "shortest_distance_across_A": 3.39, "interface_dipole_eV": -0.33, "alignment": "between types I and II, as the two conduction edges are nearly level"}, "standard_errors": {}, "definitions": {"valence_offset_eV": "The film's valence edge less the substrate's.", "conduction_offset_eV": "The film's conduction edge less the substrate's.", "work_of_separation_J_per_m2": "The energy to part the interface into two relaxed slabs, with the film still strained.", "shortest_distance_across_A": "The shortest distance between an atom of the substrate and one of the film.", "interface_dipole_eV": "How far joining raises the film's levels against the substrate's, from where a common vacuum level puts them."}, "search": ["the learned potential PET-MAD, with D3's dispersion, relaxed 32 placings, and has a work of separation of 0.71 J/m² for this one", "ThOS ends, before relaxing and in one cell of its face, in S, Th at 1.1 Å, O₂ at 2.4 Å", "ThOTe ends, before relaxing and in one cell of its face, in Te, Th at 1.5 Å, O₂ at 2.8 Å"], "other_endings": [], "bonding": "shortest distance across 3.39 Å (Te–Th, the film's atom first); contacts within 1.17 times their covalent radii and 0.7 Å of both atoms' shortest: Te–Th 6.4 per nm² at 3.39 Å", "structure": {"cell_A": [[3.967, 0.0, 0.0], [0.0, 3.967, 0.0], [0.0, 0.0, 64.0]], "symbols": "S Th O O Th S S Th O O Th S S Th O O Th S S Th O O Th S Te Th O O Th Te Te Th O O Th Te Te Th O O Th Te", "substrate_atoms": 24, "positions_from_the_learned_potential_A": [[1.98, 0.0, 7.06], [3.97, 1.98, 8.19], [0.0, 0.0, 9.52], [1.99, 1.98, 9.52], [1.98, 0.0, 10.86], [0.0, 1.98, 11.95], [1.98, 0.0, 13.83], [0.0, 1.98, 14.91], [0.0, 0.0, 16.27], [1.98, 1.98, 16.27], [1.98, 0.0, 17.62], [0.0, 1.98, 18.7], [1.98, 0.0, 20.58], [0.0, 1.98, 21.67], [0.0, 0.0, 23.02], [1.98, 1.98, 23.02], [1.98, 0.0, 24.37], [0.0, 1.98, 25.46], [1.98, 0.0, 27.33], [3.97, 1.98, 28.42], [0.0, 3.96, 29.75], [1.99, 1.98, 29.76], [1.99, 3.97, 31.09], [0.0, 1.98, 32.22], [0.0, 1.97, 56.94], [1.98, 3.96, 55.32], [0.0, 3.96, 53.98], [1.99, 1.97, 53.98], [3.97, 1.97, 52.65], [1.99, 3.96, 51.04], [0.01, 1.97, 48.61], [1.99, 3.96, 47.01], [0.01, 3.96, 45.67], [1.99, 1.97, 45.67], [0.0, 1.97, 44.33], [1.99, 3.96, 42.73], [0.01, 1.97, 40.3], [1.99, 3.96, 38.7], [0.01, 3.96, 37.36], [1.99, 1.97, 37.36], [0.0, 1.97, 36.03], [1.99, 3.96, 34.48]], "relaxed_positions_A": [[1.98, 0.0, 7.06], [3.97, 1.98, 8.19], [0.0, 0.0, 9.52], [1.99, 1.98, 9.52], [1.98, 0.0, 10.86], [0.0, 1.98, 11.95], [1.98, 0.0, 13.83], [0.0, 1.98, 14.91], [0.0, 0.0, 16.27], [1.98, 1.98, 16.27], [1.98, 0.0, 17.62], [0.0, 1.98, 18.7], [1.98, 0.0, 20.58], [0.0, 1.98, 21.67], [0.0, 0.0, 23.02], [1.98, 1.98, 23.02], [1.98, 0.0, 24.37], [0.0, 1.98, 25.46], [1.98, 0.0, 27.33], [3.97, 1.98, 28.42], [0.0, 3.97, 29.76], [1.98, 1.98, 29.76], [1.98, 3.96, 31.11], [0.0, 1.98, 32.26], [0.0, 1.98, 57.01], [1.98, 3.96, 55.39], [0.0, 3.96, 54.06], [1.99, 1.98, 54.06], [3.96, 1.98, 52.73], [1.98, 3.96, 51.11], [0.0, 1.98, 48.69], [1.99, 3.96, 47.09], [0.0, 3.96, 45.74], [1.98, 1.98, 45.75], [-0.0, 1.98, 44.41], [1.98, 3.96, 42.8], [0.0, 1.98, 40.37], [1.99, 3.96, 38.75], [0.0, 3.96, 37.41], [1.99, 1.98, 37.41], [0.0, 1.98, 36.06], [1.99, 3.96, 34.5]], "largest_force_eV_per_A": 0.017}, "notes_on_the_results": {"warnings": ["In the slab of ThOTe, the elements' potentials have shifted from the bulk's by amounts that differ by 0.41 eV, and their mean places its edges."]}, "run_times": ["structure search with the learned potential PET-MAD and D3 (42 atoms): 112 s on 16 vCPUs (AMD EPYC).", "r²SCAN+rVV10 potentials and edges of a bulk crystal in our DFT code, 2 runs (6 atoms): 5 to 9 s each on 16 vCPUs (AMD EPYC, Intel Xeon).", "HSE06 band edges of a bulk crystal in our DFT code, 2 runs (6 atoms): 6 to 14 s each on 16 vCPUs (AMD EPYC).", "r²SCAN+rVV10 relaxation of a slab in our DFT code, 3 runs (18 to 42 atoms): 20 to 139 s each on 16 vCPUs (AMD EPYC, Intel Xeon).", "r²SCAN+rVV10 single point of a slab in our DFT code, 3 runs (18 to 42 atoms): 18 to 78 s each on 16 vCPUs (AMD EPYC, Intel Xeon)."]}